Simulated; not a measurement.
{"material": "amorphous Al₇₀Si₂₄Ti₆ oxide", "family": "silicate, aluminate and oxynitride glasses", "design": {"Al": 70, "Mg": 0, "Sr": 0, "La": 0, "Y": 0, "Sc": 0, "Ta": 0, "Ti": 6, "nitrogen": 0}, "nominal_atomic_percent": {"Al": 26.41, "Si": 9.06, "Ti": 2.26, "O": 62.26}, "method": "One small cell of this glass, which a learned potential quenched from the melt. r²SCAN in the DFT code relaxed the atoms without spin, in a cell whose volume the potential had set, and HSE06 was run on the result. A gap lies between a cell's highest filled and lowest empty levels at Γ, so tail and defect states count. The formation energy is from the elements' crystals and O₂ and N₂ molecules, with no correction. The quench is many orders of magnitude faster than any real melt's, and the glass has no hydrogen or pores, so a deposited film may be denser or lighter. This composition may crystallise or unmix when it is really melted.", "check_against_measurements": "None of these values has been checked against measurements.", "atoms_in_the_cell": {"Al": 22, "O": 51, "Si": 7, "Ti": 2}, "shows_crystalline_order": false, "formation_energy_ev_per_atom": -3.11, "r2scan_gap_ev": 3.634, "hse06_gap_ev": 5.051, "relaxation": {"converged": true, "steps": 6, "energy_change_ev": -0.065, "largest_force_left_ev_per_angstrom": 0.041}, "structure_from_the_learned_potential": {"cubic_cell_side_angstrom": 10.053, "positions_angstrom": {"Al": [[2.946, 6.423, 5.67], [1.073, 2.886, 2.417], [5.914, 8.181, 5.445], [0.15, 4.87, 5.241], [2.078, 8.268, 2.137], [6.696, 1.875, 7.9], [9.144, 3.027, 7.404], [3.909, 1.404, 7.069], [9.505, 9.961, 2.258], [3.245, 3.869, 4.822], [7.515, 7.892, 7.69], [5.988, 1.176, 4.854], [8.509, 0.207, 5.965], [0.743, 8.654, 7.168], [0.143, 5.766, 1.274], [5.077, 6.353, 3.383], [6.92, 4.705, 8.966], [4.678, 1.677, 9.795], [4.744, 6.645, 8.163], [3.882, 4.126, 7.942], [8.32, 7.068, 3.58], [0.51, 8.115, 4.679]], "O": [[0.753, 4.078, 1.057], [6.348, 1.028, 9.509], [9.351, 3.201, 5.638], [9.215, 8.614, 3.402], [0.135, 3.977, 3.531], [7.48, 8.861, 6.14], [7.541, 3.605, 3.055], [2.683, 2.939, 3.279], [9.4, 7.641, 7.588], [7.469, 8.785, 9.148], [4.118, 7.465, 2.331], [5.683, 1.234, 6.581], [5.883, 5.445, 2.154], [1.893, 4.98, 5.233], [9.547, 6.5, 4.728], [8.363, 1.297, 7.322], [0.039, 9.532, 5.787], [7.769, 6.137, 8.37], [8.514, 5.949, 2.145], [2.654, 3.86, 9.168], [2.038, 8.684, 3.881], [0.236, 2.813, 8.692], [3.488, 5.832, 7.25], [4.186, 5.339, 4.505], [8.178, 0.214, 1.229], [6.607, 7.113, 4.131], [9.967, 1.54, 2.893], [3.174, 0.207, 5.954], [5.826, 9.179, 1.164], [4.964, 2.679, 8.398], [1.225, 6.79, 2.072], [1.588, 7.54, 6.118], [0.064, 6.063, 9.617], [5.012, 2.37, 4.028], [5.84, 7.454, 7.094], [1.628, 1.924, 0.706], [3.467, 3.075, 6.424], [3.147, 9.097, 0.854], [0.882, 9.464, 1.39], [3.428, 0.816, 8.841], [3.436, 0.407, 3.251], [5.279, 5.074, 8.679], [5.338, 9.638, 4.545], [1.132, 9.522, 8.583], [9.796, 4.985, 7.119], [4.416, 2.034, 1.384], [4.057, 7.809, 5.081], [4.578, 7.483, 9.618], [7.497, 4.222, 0.454], [7.491, 3.472, 7.893], [7.755, 1.166, 4.622]], "Si": [[7.045, 9.785, 0.237], [9.423, 6.118, 8.199], [3.947, 1.882, 2.895], [3.536, 9.416, 4.592], [1.32, 3.251, 9.759], [4.546, 8.232, 0.947], [7.292, 4.763, 1.931]], "Ti": [[1.92, 0.177, 9.977], [8.821, 2.683, 3.924]]}}, "structure_relaxed_by_dft": {"cubic_cell_side_angstrom": 10.053, "positions_angstrom": {"Al": [[2.945, 6.421, 5.675], [1.087, 2.876, 2.394], [5.908, 8.171, 5.444], [0.141, 4.884, 5.272], [2.064, 8.27, 2.143], [6.694, 1.879, 7.893], [9.126, 3.041, 7.407], [3.922, 1.413, 7.055], [9.502, 9.966, 2.243], [3.223, 3.879, 4.812], [7.503, 7.893, 7.697], [6.008, 1.154, 4.844], [8.504, 0.202, 5.974], [0.75, 8.667, 7.17], [0.163, 5.781, 1.273], [5.087, 6.325, 3.365], [6.921, 4.71, 8.966], [4.672, 1.695, 9.787], [4.75, 6.628, 8.169], [3.867, 4.127, 7.934], [8.318, 7.077, 3.579], [0.506, 8.115, 4.685]], "O": [[0.762, 4.088, 1.063], [6.351, 1.061, 9.516], [9.31, 3.253, 5.64], [9.225, 8.62, 3.403], [0.156, 3.946, 3.541], [7.474, 8.858, 6.138], [7.576, 3.613, 3.048], [2.696, 2.928, 3.28], [9.402, 7.67, 7.612], [7.441, 8.807, 9.142], [4.139, 7.452, 2.331], [5.696, 1.224, 6.57], [5.887, 5.407, 2.138], [1.884, 4.989, 5.232], [9.543, 6.506, 4.725], [8.365, 1.304, 7.325], [0.042, 9.537, 5.793], [7.771, 6.15, 8.396], [8.525, 5.949, 2.143], [2.644, 3.84, 9.16], [2.038, 8.676, 3.891], [0.208, 2.829, 8.7], [3.48, 5.837, 7.258], [4.183, 5.34, 4.508], [8.157, 0.205, 1.239], [6.598, 7.106, 4.116], [9.978, 1.541, 2.886], [3.177, 0.224, 5.947], [5.798, 9.205, 1.16], [4.944, 2.661, 8.36], [1.243, 6.773, 2.112], [1.575, 7.535, 6.124], [0.076, 6.082, 9.623], [5.036, 2.343, 4.008], [5.841, 7.433, 7.089], [1.603, 1.921, 0.699], [3.464, 3.081, 6.409], [3.125, 9.042, 0.842], [0.881, 9.461, 1.388], [3.437, 0.793, 8.854], [3.432, 0.39, 3.239], [5.271, 5.054, 8.69], [5.333, 9.626, 4.537], [1.134, 9.555, 8.583], [9.815, 5.019, 7.14], [4.402, 2.03, 1.379], [4.047, 7.812, 5.115], [4.63, 7.457, 9.633], [7.528, 4.213, 0.443], [7.469, 3.48, 7.882], [7.78, 1.171, 4.629]], "Si": [[7.019, 9.798, 0.237], [9.42, 6.149, 8.219], [3.957, 1.868, 2.896], [3.533, 9.41, 4.598], [1.303, 3.258, 9.759], [4.545, 8.216, 0.947], [7.312, 4.764, 1.914]], "Ti": [[1.933, 0.165, 9.972], [8.843, 2.693, 3.914]]}}, "run_times": ["a learned potential's quench at 7 K/ps in LAMMPS, 4 melts to a run, 4 runs (400 to 403 atoms): 4,121 to 5,022 s each on 4 vCPUs (AMD EPYC).", "a learned potential's quench of 6 small cells in LAMMPS (82 atoms): 229 s on 4 vCPUs (AMD EPYC).", "r²SCAN relaxation, 6 runs (77 to 82 atoms): 17 to 44 s each on 16 vCPUs (AMD EPYC, Intel Xeon).", "r²SCAN single point, 6 runs (77 to 82 atoms): 5 to 7 s each on 16 vCPUs (AMD EPYC).", "HSE06 single point, 6 runs (77 to 82 atoms): 12 to 38 s each on 16 vCPUs (AMD EPYC, Intel Xeon)."]}